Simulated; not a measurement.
{"property": "migration barrier, by several methods", "host": "InGaAs2", "host_structure": "ordered zinc-blende", "defect": "interstitial Ni", "charge": 0, "unpaired_electrons": 0, "definition": "The highest point of the lowest path that was found on which the guest can travel without end in at least one direction, counted from the defect's lowest form (a form is a relaxed local minimum), at a fixed charge and spin. As for diffusion in equilibrium, the path needn't pass through that form, though a guest that starts there has to get out of it first. The guest may take a host atom's site while that atom stays beside it (within 3.3 Å for the lowest form, unless the path has a lower one, and about 4.7 Å on the way, or 0.3 Å more in the larger cell). It leaves out the energy to form the defect, and any trapping at others. That path is r²SCAN's, for travel in all three dimensions, to within about 0.05 eV. A rough first look in r²SCAN tried the charges +2, +1 and 0. This one was taken as the lowest of those over part of the gap. It needn't be the stable one at a given Fermi level.", "in_every_method": "The structures are r²SCAN's, in fixed supercells on the host's r²SCAN lattice, and the other methods' values are at those. A method shares the doubts of those that it builds on. There is no zero-point, thermal or spin–orbit term, and the two functionals have no added dispersion term. The values are for supercells with no spin polarisation, and a state with opposite moments on two parts of the defect can be lower.", "check_against_measurements": "The measured barriers were of guests and vacancies, mostly in silicon, all under 2.1 eV, and none of a halogen. RPA+ and CCSD(T) came no nearer than r²SCAN. The search can miss a lower form or path, which no later method would mend, and a measured barrier can include trapping or be along a harder direction.", "methods": [{"method": "r²SCAN", "program": "dft", "how": "Plane-wave PAW DFT, on the host's r²SCAN lattice, with the supercell fixed and all atoms free. Forms were relaxed from many starts and joined by climbing-image elastic bands, in r²SCAN at 420 eV, in 64 sites with 2×2×2 k-points. The search then went on from its low forms and hops in 144 sites with one mean-value k-point. In all it took 99 relaxations and 47 bands in r²SCAN. r²SCAN's barrier is from single points on the deciding structures, at 520 eV with 2×2×2 k-points. Those runs were made earlier, and aren't among the times below.", "known_error": "It missed 20 measured barriers in covalent semiconductors by 0.11 eV on average (at worst 0.75 too low).", "barrier_eV": 0.53}, {"method": "HSE06", "program": "dft", "how": "r²SCAN's value, plus the change from r²SCAN to HSE06 in self-consistent single points, in 64 sites at 520 eV with 2×2×2 k-points.", "known_error": "It missed 20 measured barriers in covalent semiconductors by 0.14 eV on average (at worst 0.76 too low).", "barrier_eV": 0.52}, {"method": "RPA+ on r²SCAN's orbitals", "program": "dft", "how": "r²SCAN's value, plus the change from r²SCAN to exact exchange with random-phase correlation and a local short-range correction, evaluated once on r²SCAN's orbitals. That is for the whole cell of 64 sites at 500 eV, without the cores' correlation, at the one k-point (½, ½, 0).", "known_error": "It missed 19 measured barriers in covalent semiconductors by 0.11 eV on average (at worst 0.78 too low). Another k-point moved its change by up to 0.24 eV in a test with a small gap, and by 0.03 or less in four others.", "barrier_eV": 0.53, "each_run_with_its_scf": ["38.2 minutes on 32 vCPUs, with 28 GiB", "35.0 minutes on 32 vCPUs, with 28 GiB"]}, {"method": "RPA+ on HSE06's orbitals", "program": "dft", "how": "HSE06's value, plus the change from HSE06 to exact exchange with random-phase correlation and a local short-range correction, evaluated once on HSE06's orbitals. That is for the whole cell of 64 sites at 500 eV, without the cores' correlation, at the one k-point (½, ½, 0).", "known_error": "It missed 20 measured barriers in covalent semiconductors by 0.11 eV on average (at worst 0.77 too low). Other k-points moved its change by up to 0.05 eV in five hops in Si and Ge.", "doubts": ["Some of these results are doubtful; see the notes after them."], "barrier_eV": 0.51, "each_run_with_its_scf": ["54.3 minutes on 60 vCPUs, with 50 GiB", "68.8 minutes on 60 vCPUs, with 49 GiB"], "notes_on_the_results": {"doubts": ["The program warned of gap_may_close, as given below."]}}, {"method": "CCSD(T) embedded in RPA+", "program": "dft", "how": "The value in RPA+ on HSE06's orbitals, plus the change when coupled cluster with singles, doubles and perturbative triples replaces it for 92 electrons on and around 1 Ni, 2 Ga and 3 As, in the same cell and at the same k-point. It keeps about 8 to 11 virtual natural orbitals for each occupied one, with an MP2 correction for more. The rest of the crystal stays in RPA+.", "known_error": "It missed 20 measured barriers in covalent semiconductors by 0.11 eV on average (at worst 0.73 too low). A larger region or more virtual orbitals moved it by up to 0.03 eV in five simple closed-shell hops.", "doubts": ["Some of these results are doubtful; see the notes after them."], "barrier_eV": 0.62, "each_run_with_its_scf_and_rpa": ["164.7 minutes on 60 vCPUs, with 70 GiB", "182.3 minutes on 60 vCPUs, with 70 GiB"], "notes_on_the_results": {"doubts": ["The region's orbitals weren't clearly set apart from the rest in both structures, so the two regions may not be alike.", "The program warned of gap_may_close, as given below."]}}], "warnings_in_those_runs": {"gap_may_close": "In an SCF for embedding: The band gap may be spurious or overestimated because this calculation uses exact exchange with too few k-points.", "correlation_precision": "With these settings, the correlated method runs partly below double precision."}, "structures": {"about": "r²SCAN's places in the smaller cell, in Å, of the atoms near the change, at the minimum and then at the saddle, where like atoms are paired by nearness. The saddle needn't lie beside the minimum, so the arrows needn't show a single hop, and an atom's periodic image may be nearer to the guest than the place that is shown. A star marks CCSD(T)'s region.", "unit_cell_ang": [[4.153, 0.0, 0.0], [0.0, 4.153, 0.0], [0.0, 0.0, 5.924]], "supercell_ang": [[0.0, 0.0, 11.847], [8.305, 8.305, 5.924], [-8.305, 8.305, -5.924]], "atoms": ["Ni* 0.00 0.00 0.00 → -0.49 -1.08 0.41", "Ga* -2.04 -1.14 -0.56 → -2.39 -1.08 -0.77", "As* 0.05 -1.11 -2.05 → -0.03 -1.08 -1.93", "As* -2.04 1.04 0.80 → -2.04 0.93 0.77", "Ga* 2.10 -1.14 -0.56 → 2.05 -1.08 -0.53", "As* 2.09 1.03 0.79 → 2.13 1.01 0.82", "As -2.06 -3.20 0.81 → -2.04 -3.09 0.77", "In 0.03 1.00 2.48 → 0.05 0.93 2.41", "In 0.03 -3.15 2.39 → 0.05 -3.09 2.41"]}, "run_times": ["r²SCAN single point, in the DFT code, 2 runs (65 atoms): 38 to 42 s each on 16 vCPUs (AMD EPYC).", "HSE06 single point, in the DFT code, 2 runs (65 atoms): 276 to 308 s each on 16 vCPUs (AMD EPYC).", "RPA+ single point on r²SCAN's orbitals, in the DFT code, 2 runs (65 atoms): 2,103 to 2,293 s each on 32 vCPUs (AMD EPYC).", "RPA+ single point on HSE06's orbitals, in the DFT code, with no result, 2 runs (65 atoms): 1,117 to 1,173 s each on 32 vCPUs (AMD EPYC).", "RPA+ single point on HSE06's orbitals, in the DFT code, 2 runs (65 atoms): 3,259 to 4,127 s each on 60 vCPUs (Intel Xeon).", "CCSD(T) within RPA+ single point on HSE06's orbitals, in the DFT code, 2 runs (65 atoms): 9,885 to 10,940 s each on 60 vCPUs (Intel Xeon)."]}